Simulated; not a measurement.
{"material": "Fm-3m InTe(110) on Fd-3m Ca₂Nb₂O₇(110)", "family": "metals on semiconductors and insulators", "design": {"substrate": "Ca2Nb2O7", "film": "InTe", "fit": 1}, "method": "One abrupt interface between two stoichiometric slabs in vacuum, at 0 K, with the film strained to the substrate. Indices are on the axes of each space group's standard setting. Each crystal was relaxed beforehand in r²SCAN+rVV10 in VASP. The learned potential PET-MAD ranked its faces and endings, and with D3 chose the arrangement, and but for magnetic metals and some other magnets set the film's thinning and inner displacements and each slab's far face, which DFT holds as they are. r²SCAN+rVV10 in our DFT code (PAW, 480 eV, dipole correction) relaxed up to 6 Å on each side of the interface, and the same atoms of each slab alone, for up to three pairs of endings. The values are those of the pair with the highest work of separation less the cost of its two cuts, which is the potential's less what the bare slabs gain in DFT. Band edges are those of the unstrained bulk crystals in HSE06, plus any spin–orbit shift from r²SCAN in VASP, lined up by the atoms' potentials in each slab's middle, and followed to the interface along any field there.", "check_against_measurements": {"summary": "The barriers were compared with published measurements on 249 pairs, whatever face was measured and with a pair's two barriers related by its measured gap, and were 0.45 eV off for electrons and 0.53 for holes (root mean square), with the largest misses on wide gaps. Their differences between two substrates under one metal beat predicting none, though for electrons only narrowly without the gaps of over 5 eV, but those between two metals on one substrate didn't: they were 0.44 eV off against 0.38, though 70% of those measured at 0.2 eV or more had the right sign. The works were compared with those of 62 pairs, mostly from liquid drops on ceramics or glass and then raised by 28% (the median by which the solid metals' calculated surface energies exceed their liquids' measured surface tensions), and were 0.76 J/m² too high on average, most of all on nitrides, SiC and diamond, and their differences were worse than predicting none (1.04 against 0.54 J/m²). The dipole is unchecked. Where two metals' barriers were calculated to differ by 0.65 eV or more, the measured difference was typically a third of that, so a ranking of metals is the calculation's, and may not hold in real contacts. The 25 electron barriers that were calculated at 0.6 eV or less, with 1.5 eV or more for holes, were 0.5 eV too low on average. About a fifth of the library was added after this comparison: most of its magnets, ordered alloys and semimetals, every crystal of over 24 atoms, and those with Pr, Nd or a noble gas. Eleven electron barriers with those metals, seven of them Cr's, were then 0.77 eV off, or 0.43 without Cr on BN, which was 2.2 eV too low. Three more were stopped unfinished.", "properties": {"electron barrier": {"bar": "missed, with an error in a change of substrate of 0.63 eV, against a bar of 0.40 and 1.31 for predicting no change", "least_change_taken_as_resolved": "0.65 eV"}, "hole barrier": {"bar": "missed, with an error in a change of substrate of 0.80 eV, against a bar of 0.40 and 1.71 for predicting no change", "least_change_taken_as_resolved": "0.8 eV"}}, "failed": {"a barrier's change between two metals on one substrate": "an error of 0.44 eV, against a bar of 0.40 and 0.38 for predicting no change", "work of separation": "an error in a change of 1.04 J/m², against a bar of 0.45 and 0.54 for predicting no change"}}, "known_limit": "Against measurements of liquid metals on crystals with a gap, this method's works of separation did worse than predicting no change. They are those of ideal, clean faces, and can be many times the measured ones, above all on diamond, SiC and nitrides. Our DFT code often warns that a k-mesh, which is shifted off Γ, lacks the crystal's symmetry. For 107 bulk crystals with that warning, the HSE06 gaps were within 0.1 eV of VASP's. Its effect on the slabs is untested.", "warnings": ["Nothing tests how far the two crystals would react in time, or whether this interface could be grown. Other faces, endings or oxygen contents can give very different values."], "caution": "Some of these results are doubtful; see the notes after them.", "substrate": {"formula": "Ca2Nb2O7", "space_group": "Fd-3m", "lattice_lengths_A": [10.415, 10.415, 10.415], "face": "(110)", "cells_in_the_ending": 1, "outer_planes_before_relaxing": "O₂, CaNb at 0.4 Å, O₂ at 0.8 Å, Ca₂Nb₂O₆ at 2.3 Å (the cut goes through a plane of O₄, and leaves it partly filled, with O₂)", "on_the_relaxed_bare_face": "each element's outermost atom lies at a depth of 0.0 Å for O, 0.5 Å for Nb and 0.5 Å for Ca", "hse06_gap_eV": 2.93, "r2scan_rvv10_gap_without_spin_orbit_coupling_eV": 2.0, "spin_orbit_coupling_included": true, "bare_ionisation_energy_eV": 6.06, "bare_electron_affinity_eV": 3.14}, "film": {"formula": "InTe", "space_group": "Fm-3m", "lattice_lengths_A": [6.197, 6.197, 6.197], "face": "(110)", "cells_in_the_ending": 1, "outer_planes_before_relaxing": "InTe, InTe at 2.2 Å", "on_the_relaxed_bare_face": "each element's outermost atom lies at a depth of 0.0 Å for In and 0.1 Å for Te", "note": "The lattice lengths are the unstrained crystal's, and the bare levels the strained film's.", "bare_work_function_eV": 4.43}, "fit": "3 cells of InTe(110) on 1 of Ca₂Nb₂O₇(110), with [1-1-2] along [1-10], in 76.7 Å² and 146 atoms; the film is strained by −3.0% and −3.0% in the plane and +3.3% along its normal", "values": {"electron_barrier_eV": 0.2, "hole_barrier_eV": 2.73, "work_of_separation_J_per_m2": 0.55, "shortest_distance_across_A": 2.15, "interface_dipole_eV": 1.1}, "standard_errors": {"electron_barrier_eV": 0.2, "hole_barrier_eV": 0.2, "interface_dipole_eV": 0.2}, "definitions": {"electron_barrier_eV": "The substrate's conduction edge less the Fermi level.", "hole_barrier_eV": "The Fermi level less the substrate's valence edge.", "work_of_separation_J_per_m2": "The energy to part the interface into two relaxed slabs, with the film still strained.", "shortest_distance_across_A": "The shortest distance between an atom of the substrate and one of the film.", "interface_dipole_eV": "How far joining raises the film's levels against the substrate's, from where a common vacuum level puts them.", "standard_errors": "Rough allowances for tied endings, a field in a slab, charge in r²SCAN's bands or a semimetal's gap on the k-mesh. They aren't statistical, and leave out the method's own error."}, "search": ["the learned potential PET-MAD, with D3's dispersion, relaxed 32 placings, and has a work of separation of 0.66 J/m² for this one", "Ca₂Nb₂O₇ ends, before relaxing and in one cell of its face, in O₂, CaNb at 0.4 Å, O₂ at 0.8 Å, Ca₂Nb₂O₆ at 2.3 Å (the cut goes through a plane of O₄, and leaves it partly filled, with O₂)", "InTe ends, before relaxing and in one cell of its face, in InTe, InTe at 2.2 Å"], "other_endings": [], "bonding": "shortest distance across 2.15 Å (In–O, the film's atom first); contacts within 1.17 times their covalent radii and 0.7 Å of both atoms' shortest: In–O 2.6 per nm² at 2.15–2.30 Å, Te–Nb 1.3 per nm² at 2.86 Å, In–Ca 1.3 per nm² at 3.39 Å", "structure": {"cell_A": [[7.365, 0.0, 0.0], [0.0, 10.415, 0.0], [0.0, 0.0, 46.08]], "symbols": "O O Ca Nb O O Ca Ca Nb Nb O O O O O O O O O O Ca Ca Nb Nb O O O O Ca Ca Nb Nb O O O O O O O O O O Ca Ca Nb Nb O O O O Ca Ca Nb Nb O O O O O O O O O O Ca Ca Nb Nb O O O O Ca Ca Nb Nb O O O O O O O O O O Ca Ca Nb Nb O O O O Ca Ca Nb Nb O O O O O O O O Ca Nb O O In Te In Te In Te In Te In Te In Te In Te In Te In Te In Te In Te In Te In Te In Te In Te In Te In Te In Te", "substrate_atoms": 110, "positions_from_the_learned_potential_A": [[5.86, 2.87, 6.74], [1.49, 2.87, 6.73], [3.67, 4.01, 7.29], [7.36, 3.79, 7.23], [1.39, 5.42, 7.5], [5.99, 5.42, 7.5], [1.87, 1.32, 8.94], [5.48, 1.32, 8.94], [1.74, 6.42, 9.06], [5.61, 6.42, 9.06], [3.68, 2.78, 9.01], [7.36, 0.31, 9.21], [0.0, 7.29, 8.96], [3.68, 6.15, 8.69], [0.0, 3.28, 9.04], [3.68, 10.12, 9.0], [1.47, 5.23, 10.45], [2.25, 7.93, 10.21], [5.12, 7.93, 10.21], [5.89, 5.23, 10.45], [0.0, 9.17, 10.75], [3.68, 3.81, 10.97], [7.36, 3.81, 10.93], [3.68, 9.24, 10.59], [5.9, 2.68, 11.24], [5.1, 0.07, 11.27], [2.26, 0.07, 11.27], [1.46, 2.67, 11.24], [5.52, 6.51, 12.68], [1.84, 6.51, 12.68], [5.52, 1.3, 12.68], [1.84, 1.3, 12.68], [0.0, 7.81, 12.68], [3.68, 5.21, 12.68], [3.68, 2.01, 12.68], [0.0, 0.6, 12.68], [3.68, 8.41, 12.68], [0.0, 4.61, 12.68], [5.1, 0.0, 14.1], [5.94, 2.6, 14.1], [1.42, 2.6, 14.1], [2.26, 0.0, 14.1], [3.68, 3.91, 14.52], [0.0, 9.11, 14.52], [3.68, 9.11, 14.52], [0.0, 3.91, 14.52], [2.26, 7.81, 14.94], [1.42, 5.21, 14.94], [5.94, 5.21, 14.94], [5.1, 7.81, 14.94], [1.84, 1.3, 16.36], [5.52, 1.3, 16.36], [1.84, 6.51, 16.36], [5.52, 6.51, 16.36], [3.68, 2.6, 16.36], [0.0, 0.0, 16.36], [0.0, 7.22, 16.36], [3.68, 5.8, 16.36], [0.0, 3.2, 16.36], [3.68, 9.82, 16.36], [1.42, 5.21, 17.78], [2.26, 7.81, 17.78], [5.1, 7.81, 17.78], [5.94, 5.21, 17.78], [0.0, 9.11, 18.2], [3.68, 3.91, 18.2], [0.0, 3.91, 18.2], [3.68, 9.11, 18.2], [5.94, 2.6, 18.62], [5.1, 0.0, 18.62], [2.26, 0.0, 18.62], [1.42, 2.6, 18.62], [5.48, 6.65, 19.93], [1.87, 6.64, 19.94], [5.5, 1.24, 19.99], [1.87, 1.25, 19.98], [7.36, 7.91, 20.13], [3.68, 5.31, 19.97], [3.68, 2.07, 20.03], [0.0, 0.68, 20.05], [3.68, 8.52, 20.08], [0.01, 4.74, 20.04], [5.13, 0.09, 21.48], [5.92, 2.7, 21.45], [1.45, 2.69, 21.41], [2.2, 0.1, 21.5], [3.67, 3.89, 21.64], [0.0, 9.15, 22.01], [3.65, 9.28, 22.18], [0.02, 3.84, 21.72], [2.25, 8.0, 22.6], [1.51, 5.29, 22.24], [5.86, 5.27, 22.23], [5.11, 8.0, 22.57], [1.89, 1.45, 23.57], [5.4, 1.5, 23.55], [1.75, 6.38, 23.69], [5.61, 6.42, 23.63], [3.61, 2.89, 23.62], [7.33, 0.22, 23.82], [7.36, 7.28, 23.84], [3.69, 6.2, 24.07], [0.1, 3.31, 23.63], [3.68, 10.25, 23.72], [1.42, 5.27, 25.15], [5.95, 5.27, 25.13], [3.72, 4.06, 25.39], [7.25, 3.72, 25.48], [5.82, 2.61, 25.65], [1.39, 2.71, 26.12], [0.41, 6.09, 39.01], [5.32, 7.83, 39.35], [4.1, 6.1, 37.23], [6.55, 4.36, 36.82], [0.4, 6.09, 34.63], [5.32, 7.83, 34.72], [4.14, 6.13, 32.53], [6.56, 4.36, 32.46], [0.54, 6.37, 30.09], [5.29, 7.82, 30.31], [3.99, 6.16, 28.07], [6.75, 4.38, 28.35], [2.86, 9.56, 39.01], [0.41, 0.88, 39.35], [6.55, 9.57, 37.23], [1.64, 7.83, 36.82], [2.86, 9.56, 34.63], [0.41, 0.89, 34.72], [6.53, 9.54, 32.58], [1.65, 7.84, 32.45], [2.91, 9.61, 29.95], [0.36, 0.82, 30.35], [7.01, 10.1, 25.85], [1.6, 7.98, 28.0], [5.32, 2.62, 39.01], [2.87, 4.36, 39.35], [1.64, 2.63, 37.23], [4.09, 0.88, 36.82], [5.31, 2.62, 34.63], [2.86, 4.36, 34.72], [1.59, 2.58, 32.52], [4.07, 0.88, 32.43], [5.29, 2.56, 30.15], [2.9, 4.39, 30.39], [1.64, 2.5, 28.3], [4.06, 1.02, 27.99]], "relaxed_positions_A": [[5.86, 2.87, 6.74], [1.49, 2.87, 6.73], [3.67, 4.01, 7.29], [7.36, 3.79, 7.23], [1.39, 5.42, 7.5], [5.99, 5.42, 7.5], [1.87, 1.32, 8.94], [5.48, 1.32, 8.94], [1.74, 6.42, 9.06], [5.61, 6.42, 9.06], [3.68, 2.78, 9.01], [7.36, 0.31, 9.21], [0.0, 7.29, 8.96], [3.68, 6.15, 8.69], [0.0, 3.28, 9.04], [3.68, 10.12, 9.0], [1.47, 5.23, 10.45], [2.25, 7.93, 10.21], [5.12, 7.93, 10.21], [5.89, 5.23, 10.45], [0.0, 9.17, 10.75], [3.68, 3.81, 10.97], [7.36, 3.81, 10.93], [3.68, 9.24, 10.59], [5.9, 2.68, 11.24], [5.1, 0.07, 11.27], [2.26, 0.07, 11.27], [1.46, 2.67, 11.24], [5.52, 6.51, 12.68], [1.84, 6.51, 12.68], [5.52, 1.3, 12.68], [1.84, 1.3, 12.68], [0.0, 7.81, 12.68], [3.68, 5.21, 12.68], [3.68, 2.01, 12.68], [0.0, 0.6, 12.68], [3.68, 8.41, 12.68], [0.0, 4.61, 12.68], [5.1, 0.0, 14.1], [5.94, 2.6, 14.1], [1.42, 2.6, 14.1], [2.26, 0.0, 14.1], [3.68, 3.91, 14.52], [0.0, 9.11, 14.52], [3.68, 9.11, 14.52], [0.0, 3.91, 14.52], [2.26, 7.81, 14.94], [1.42, 5.21, 14.94], [5.94, 5.21, 14.94], [5.1, 7.81, 14.94], [1.84, 1.3, 16.36], [5.52, 1.3, 16.36], [1.84, 6.51, 16.36], [5.52, 6.51, 16.36], [3.68, 2.6, 16.36], [0.0, 0.0, 16.36], [0.0, 7.22, 16.36], [3.68, 5.8, 16.36], [0.0, 3.2, 16.36], [3.68, 9.82, 16.36], [1.42, 5.21, 17.78], [2.26, 7.81, 17.78], [5.1, 7.81, 17.78], [5.94, 5.21, 17.78], [0.0, 9.11, 18.2], [3.68, 3.91, 18.2], [0.0, 3.91, 18.2], [3.68, 9.11, 18.2], [5.94, 2.6, 18.62], [5.1, 0.0, 18.62], [2.26, 0.0, 18.62], [1.42, 2.6, 18.62], [5.48, 6.64, 19.99], [1.89, 6.64, 20.0], [5.55, 1.23, 20.01], [1.92, 1.26, 20.01], [7.36, 7.88, 20.1], [3.68, 5.28, 19.99], [3.69, 2.06, 20.02], [0.01, 0.63, 20.04], [3.68, 8.5, 20.05], [0.0, 4.69, 20.04], [5.12, 0.08, 21.48], [5.91, 2.67, 21.46], [1.44, 2.67, 21.41], [2.2, 0.08, 21.5], [3.66, 3.86, 21.67], [0.02, 9.15, 21.96], [3.66, 9.23, 22.18], [0.01, 3.83, 21.78], [2.24, 7.96, 22.5], [1.51, 5.26, 22.24], [5.86, 5.27, 22.24], [5.14, 7.98, 22.49], [1.85, 1.39, 23.77], [5.43, 1.46, 23.6], [1.76, 6.37, 23.69], [5.6, 6.41, 23.66], [3.6, 2.82, 23.64], [7.3, 0.08, 23.88], [7.38, 7.28, 23.79], [3.69, 6.21, 24.04], [0.09, 3.28, 23.63], [3.68, 10.17, 23.73], [1.41, 5.24, 25.11], [5.97, 5.24, 25.07], [3.7, 3.97, 25.44], [7.27, 3.69, 25.56], [5.83, 2.6, 25.65], [1.45, 2.69, 26.04], [0.42, 6.16, 38.94], [5.33, 7.9, 39.28], [4.1, 6.17, 37.16], [6.55, 4.43, 36.75], [0.41, 6.16, 34.56], [5.32, 7.9, 34.65], [4.14, 6.2, 32.44], [6.57, 4.45, 32.39], [0.58, 6.55, 29.94], [5.29, 7.89, 30.15], [4.02, 6.33, 27.86], [6.78, 4.5, 28.26], [2.87, 9.63, 38.94], [0.42, 0.96, 39.28], [6.56, 9.64, 37.16], [1.64, 7.9, 36.75], [2.86, 9.64, 34.56], [0.41, 0.96, 34.65], [6.52, 9.61, 32.5], [1.67, 7.93, 32.37], [2.94, 9.72, 29.94], [0.33, 0.88, 30.2], [6.59, 9.3, 25.52], [1.63, 8.2, 27.81], [5.32, 2.69, 38.94], [2.87, 4.43, 39.28], [1.65, 2.7, 37.16], [4.1, 0.96, 36.75], [5.32, 2.69, 34.56], [2.87, 4.43, 34.65], [1.6, 2.66, 32.42], [4.09, 0.98, 32.36], [5.31, 2.67, 30.1], [2.93, 4.52, 30.25], [1.71, 2.57, 28.32], [4.13, 1.09, 27.94]], "largest_force_eV_per_A": 0.059}, "notes_on_the_results": {"warnings": ["Ca₂Nb₂O₇'s bare levels, and so the dipole, are those of its partly filled plane, and may be far from a real surface's. So may the line-up, where the crystals hardly bond.", "The Fermi level has reached r²SCAN's own conduction band, whose carriers hold it back, so the barriers are less sure. The edges are read just behind the relaxed atoms.", "The joined cell has rearranged, moving an atom of In in InTe by 2.4 Å, and another search could end elsewhere.", "The crystals have begun to react or mix, and the values include that. These atoms have lost at least half of their shortest bonds to their own crystal, and are bonded to the other: 1 In of InTe (from Te to O)."]}, "run_times": ["structure search with the learned potential PET-MAD and D3 (146 atoms): 450 s on 16 vCPUs (AMD EPYC).", "r²SCAN+rVV10 potentials and edges of a bulk crystal in our DFT code (22 atoms): 12 s on 16 vCPUs (AMD EPYC).", "HSE06 band edges of a bulk crystal in our DFT code (22 atoms): 11 s on 60 vCPUs (AMD EPYC).", "r²SCAN+rVV10 relaxation of a slab in our DFT code, 3 runs (36 to 146 atoms): 51 to 415 s each on 16 vCPUs (AMD EPYC).", "r²SCAN+rVV10 single point of a slab in our DFT code, 3 runs (36 to 146 atoms): 37 to 382 s each on 16 vCPUs (AMD EPYC)."]}